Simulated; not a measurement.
{"property": "how strain changes a point defect's energies", "host": "crystalline InGaZnO4 with Ga and Zn ordered", "formula": "InGaZnO4", "defect": "Sb on a site of Ga", "symbol": "Sb_Ga", "method": "Plane-wave PAW DFT, in a supercell of 168 sites with one k-point away from Γ, Gaussian smearing of 0.01 eV and no symmetry, at 0 K and without vibrations, dispersion or spin–orbit coupling. Each charge starts from its own lowest site, structure and spin, which a search of many sites, rebonded shapes and random moves had found in r²SCAN and HSE06, without strain. HSE06 relaxed the atoms to 0.005 eV/Å without strain, and to 0.01 at each strain of the series. DD-r²SCAN and r²SCAN each moved the atoms again, without strain. Each method has its own lattice and elastic constants, and its cutoff's middle is 510 eV in HSE06, 570 eV in DD-r²SCAN and 570 eV in r²SCAN. DD-r²SCAN is a dielectric-dependent global hybrid on r²SCAN, whose 24.7% of exact exchange is the inverse of r²SCAN's optical permittivity. Each relaxed cell was searched for lower electronic states. A strained one starts from the unstrained structure and magnetic order, so another form may come lower under strain. Dipoles come from the stress less the perfect supercell's, averaged over the defect's own symmetry. Charged formation energies have Kumagai and Oba's correction, with r²SCAN's static permittivity and its slope in the strain. Their dipoles take the band edge's own slope, in place of the program's estimated offset.", "known_error": "Against measurements, and as a share of their mean size, HSE06 missed the volumes of 12 dopants in Si, Ge, GaAs and diamond by 20% on average, the pressure shifts of 16 levels in Si, Ge, GaAs and InP by 19%, and the traceless dipoles of 6 defects in Si and diamond by 26%, with every clear sign right. Most of those levels' shifts are largely the band's own. No other host was checked, and so no oxide or nitride.", "definitions": "Strain and stress are positive in tension. The conventional cell's a lies along x and its b in the plane of x and y, and tensors are listed as xx, yy, zz, yz, xz and xy. The elastic dipole is minus the formation energy's slope in the strain, with the atoms' chemical potentials fixed. The relaxation volume is that energy's slope in the pressure, where 1 Å³ is 6.24 meV/GPa. It's the crystal's change of volume at a fixed number of sites. An atom's listed neighbours are only its nearest, and may leave out bonds that are over about a tenth longer. A charged defect's values depend on where its electrons go, and have the Fermi level tied to the valence band's top unless they name the conduction band. Where a strain splits either edge, dipoles and slopes take its mean, while the series takes the highest valence state and the lowest conduction one. Under biaxial strain the crystal is a film on the named plane with a free face, and under uniaxial stress a bar along the named direction with free sides, both by linear elasticity. The values hold only for the printed form and its copies under the host's symmetry. Any form on an unlike site or along an unlike bond wasn't strained, though it can lie close in energy and have slopes of the other sign.", "notes": [], "host_crystal": {"space_group": "P2/m", "a_b_c_Å": {"HSE06": [5.751, 3.292, 8.862], "DD-r²SCAN": [5.718, 3.272, 8.774], "r²SCAN": [5.758, 3.296, 8.828]}, "β_in_HSE06_degrees": 103.1, "volume_per_atom_Å3": {"HSE06": 11.67, "DD-r²SCAN": 11.42, "r²SCAN": 11.65}, "bulk_modulus_GPa": {"HSE06": 171, "DD-r²SCAN": 189, "r²SCAN": 176}, "elastic_constants_in_HSE06_GPa": {"C11": 278, "C12": 146, "C13": 133, "C15": 8, "C22": 283, "C23": 132, "C25": -10, "C33": 206, "C35": 2, "C44": 73, "C46": -11, "C55": 71, "C66": 66}, "band_gap_eV": {"HSE06": 3.03, "DD-r²SCAN": 4.2, "r²SCAN": 1.79}, "gap_under_pressure_meV_per_GPa": {"HSE06": 23.1, "DD-r²SCAN": 23.0, "r²SCAN": 19.7}, "dipole_to_add_per_unit_charge_for_the_conduction_band_in_HSE06_eV": [6.1, 8.3, 1.0, 0.0, 0.0, 0.0]}, "states": [{"charge": 2, "net_spin_μB": 0, "structure_in_HSE06": {"point_group_within_0.1_Å": "m", "in_words": "One Sb has 5 O at 1.88 to 2.05 Å, and lies on a site of Ga, which in the perfect crystal has 5 neighbours at a mean 1.95 Å.", "nearest_atoms_Å": ["Sb 0.00 0.00 0.00", "O -1.88 0.00 -0.14", "O 0.94 1.66 -0.15", "O 0.94 -1.66 -0.15", "O 0.04 0.00 1.94", "O -0.04 0.00 -2.05"]}, "Bader_charges_and_volumes_in_HSE06": "Sb +3.00 e and 10.5 Å³; the perfect host's Ga +1.99 e and 8.0 Å³; the perfect host's In +1.98 e and 11.6 Å³; the perfect host's O -1.33 e and 13.1 Å³; the perfect host's Zn +1.35 e and 9.8 Å³", "elastic_dipole_eV": {"HSE06": [10.6, 6.6, 17.8, 0.0, 0.0, 0.0], "DD-r²SCAN": [11.1, 7.2, 19.0, 0.0, -0.2, 0.0], "r²SCAN": [11.6, 8.0, 19.4, 0.0, -0.5, 0.0]}, "relaxation_volume_Å3": {"HSE06": 12.6, "DD-r²SCAN": 11.9, "r²SCAN": 13.0}, "relaxation_volume_with_the_Fermi_level_at_the_conduction_band_Å3": {"HSE06": 20.0, "DD-r²SCAN": 19.3, "r²SCAN": 19.4}, "slopes_of_the_formation_energy": {"meV_per_%_of_biaxial_strain": {"(0 0 1)": {"HSE06": 56, "DD-r²SCAN": 51, "r²SCAN": 44}}, "meV_per_%_of_strain_under_uniaxial_stress": {"[1 0 0]": {"HSE06": -6, "DD-r²SCAN": -10, "r²SCAN": -10}}}}, {"charge": 0, "net_spin_μB": 0, "structure_in_HSE06": {"point_group_within_0.1_Å": "m", "in_words": "One Sb has 5 O at 2.00 to 2.27 Å, and lies 0.34 Å from a site of Ga, which in the perfect crystal has 5 neighbours at a mean 1.95 Å. The host's other largest moves are O by 0.42 Å and O by 0.41 Å.", "nearest_atoms_Å": ["Sb 0.00 0.00 0.00", "O -1.99 0.00 -0.22", "O -0.34 0.01 2.10", "O 0.66 2.02 -0.34", "O 0.66 -2.03 -0.35", "O -0.30 0.00 -2.25"]}, "Bader_charges_and_volumes_in_HSE06": "Sb +2.06 e and 15.5 Å³", "elastic_dipole_eV": {"HSE06": [8.3, 18.0, 14.6, 0.0, -0.5, 0.0], "DD-r²SCAN": [8.3, 18.6, 14.7, 0.0, -0.6, 0.0], "r²SCAN": [8.5, 17.4, 14.0, 0.0, -0.7, 0.0]}, "relaxation_volume_Å3": {"HSE06": 13.0, "DD-r²SCAN": 11.9, "r²SCAN": 12.3}, "slopes_of_the_formation_energy": {"meV_per_%_of_biaxial_strain": {"(0 0 1)": {"HSE06": -73, "DD-r²SCAN": -88, "r²SCAN": -87}}, "meV_per_%_of_strain_under_uniaxial_stress": {"[1 0 0]": {"HSE06": 38, "DD-r²SCAN": 40, "r²SCAN": 31}}}}], "levels": [{"transition": "(+2/0)", "above_the_valence_band_eV": {"HSE06": 2.61, "DD-r²SCAN": 3.26, "r²SCAN": 1.62}, "growth_of_its_distance_from_the_valence_band_meV_per_GPa": {"HSE06": 1, "DD-r²SCAN": 0, "r²SCAN": -2}, "growth_of_its_distance_from_the_conduction_band_meV_per_GPa": {"HSE06": 22, "DD-r²SCAN": 23, "r²SCAN": 22}}], "agreement_of_the_methods": "Each of the defect's volumes and slopes has 3 methods. Of the 8 that aren't close to zero, they agree on every sign, and their range is a median 13% of the largest size. They differ on the order of the charges' volumes.", "series_in_HSE06": {"hydrostatic_pressure": {"volume_change_%": [-1.5, 0.0, 1.5], "pressure_GPa": [2.68, 0.0, -2.45], "band_gap_eV": [3.092, 3.032, 2.974], "charge_+2": {"change_in_formation_energy_meV": [203, 0, -195], "the_same_at_the_conduction_band_meV": [322, 0, -312], "mean_distance_from_Sb_to_its_5_nearest_O_Å": [1.933, 1.939, 1.945]}, "charge_0": {"change_in_formation_energy_meV": [206, 0, -210], "mean_distance_from_Sb_to_its_4_nearest_O_Å": [2.099, 2.11, 2.121]}, "(+2/0)_above_the_valence_band_eV": [2.612, 2.611, 2.603]}, "biaxial_strain_on_(0 0 1)": {"strain_%": [-2.0, -1.0, 0.0, 1.0, 2.0], "stress_GPa": [-5.47, -2.64, 0.0, 2.47, 4.77], "volume_change_per_unit_strain": 0.71, "band_gap_eV": [3.303, 3.166, 3.032, 2.904, 2.783], "rise_of_the_valence_top_beyond_its_mean_slope_meV": [0, 0, 0, -1, -5], "charge_+2": {"change_in_formation_energy_meV": [-96, -50, 0, 49, 92], "the_same_at_the_conduction_band_meV": [445, 217, 0, -208, -407], "mean_distance_from_Sb_to_its_5_nearest_O_Å": [1.939, 1.939, 1.939, 1.939, 1.939]}, "charge_0": {"change_in_formation_energy_meV": [159, 75, 0, -74, -151], "mean_distance_from_Sb_to_its_4_nearest_O_Å": [2.102, 2.106, 2.11, 2.114, 2.118]}, "(+2/0)_above_the_valence_band_eV": [2.738, 2.673, 2.611, 2.549, 2.489]}, "uniaxial_stress_along_[1 0 0]": {"strain_%": [-1.0, 0.0, 1.0], "stress_GPa": [-1.73, 0.0, 1.7], "volume_change_per_unit_strain": 0.24, "band_gap_eV": [3.063, 3.032, 3.002], "charge_+2": {"change_in_formation_energy_meV": [7, 0, -10], "the_same_at_the_conduction_band_meV": [68, 0, -71], "mean_distance_from_Sb_to_its_5_nearest_O_Å": [1.939, 1.939, 1.939]}, "charge_0": {"change_in_formation_energy_meV": [-38, 0, 38], "mean_distance_from_Sb_to_its_4_nearest_O_Å": [2.107, 2.11, 2.114]}, "(+2/0)_above_the_valence_band_eV": [2.588, 2.611, 2.634]}}, "run_times": ["HSE06 relaxation and search for lower states of the perfect supercell, in the DFT code (168 atoms): 39 s on one H100.", "HSE06 relaxation and search for lower states, in the DFT code, 2 runs (168 atoms): 39 to 40 s each on one H200.", "HSE06 relaxations and searches for lower states under strain of the perfect supercell, in the DFT code, 3 runs (168 atoms): 62 to 110 s each on one H200.", "HSE06 relaxations and searches for lower states under strain, in the DFT code, 2 runs (168 atoms): 227 to 234 s each on one H100.", "DD-r²SCAN relaxation and search for lower states of the perfect supercell, in the DFT code (168 atoms): 48 s on one H200.", "DD-r²SCAN relaxation and search for lower states, in the DFT code (168 atoms): 46 s on one H100.", "DD-r²SCAN relaxation and search for lower states, in the DFT code (168 atoms): 47 s on one H200.", "r²SCAN relaxation and search for lower states of the perfect supercell, in the DFT code (168 atoms): 88 s on 16 vCPUs (AMD EPYC).", "r²SCAN relaxation and search for lower states, in the DFT code, 2 runs (168 atoms): 104 to 138 s each on 16 vCPUs (AMD EPYC)."]}